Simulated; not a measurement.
{"material": "Pm-3m CsPbCl₃(110) on F-43m CdS(110)", "family": "junctions of semiconductors and insulators", "design": {"substrate": "CdS F-43m", "film": "CsPbCl3", "fit": 1}, "method": "One abrupt interface between two stoichiometric slabs in vacuum, at 0 K, with the film strained to the substrate. Indices are on the axes of each space group's standard setting. Each crystal was relaxed beforehand in r²SCAN+rVV10 in VASP. The learned potential PET-MAD ranked its faces and endings, and with D3 chose the arrangement, and but for magnetic metals and some other magnets set the film's thinning and inner displacements and each slab's far face, which DFT holds as they are. r²SCAN+rVV10 in our DFT code (PAW, 480 eV, dipole correction) relaxed up to 6 Å on each side of the interface, and the same atoms of each slab alone, for up to three pairs of endings. The values are those of the pair with the highest work of separation less the cost of its two cuts, which is the potential's less what the bare slabs gain in DFT. Band edges are those of the unstrained bulk crystals in HSE06, plus any spin–orbit shift, lined up by the atoms' potentials in each slab's middle, and followed to the interface along any field there. The spin–orbit shifts of CsPbCl₃ are HSE06's own, on that build. They're how far the whole zone's edges move, against the mean potential, when the coupling is turned on. The spin–orbit shifts of CdS are from r²SCAN in VASP.", "check_against_measurements": {"summary": "The valence offsets were compared with published measurements on 103 pairs, whatever face was measured, and the conduction offsets on 40, many of them derived from measured gaps. They were 0.91 and 0.93 eV off (root mean square). Half of the valence offsets were within 0.38 eV, but 19 missed by over 1 eV, and the worst by 3.9 eV. Sorted afterwards, those with a face that is said to be made neutral by a partly filled plane, or with a warning of a field, did no better than predicting no change, and those with a gap of over 6 eV were about 1.2 eV off. The work and the dipole are unchecked. About a fifth of the library was added after this comparison: most of its magnets, ordered alloys and semimetals, every crystal of over 24 atoms, and those with Pr, Nd or a noble gas.", "properties": {"valence offset": {"bar": "missed, with a mean error in a change of 0.92 eV, against a bar of 0.35 and 1.76 for predicting no change", "least_change_taken_as_resolved": "0.95 eV"}, "conduction offset": {"bar": "missed, with a mean error in a change of 0.70 eV, against a bar of 0.35 and 1.42 for predicting no change", "least_change_taken_as_resolved": "0.95 eV"}}}, "known_limit": "Our DFT code often warns that a k-mesh, which is shifted off Γ, lacks the crystal's symmetry. For 107 bulk crystals with that warning, the HSE06 gaps were within 0.1 eV of VASP's. Its effect on the slabs is untested.", "warnings": ["Nothing tests how far the two crystals would react in time, or whether this interface could be grown. Other faces, endings or oxygen contents can give very different values."], "caution": "Some of these results are doubtful; see the notes after them.", "substrate": {"formula": "CdS", "space_group": "F-43m", "lattice_lengths_A": [5.862, 5.862, 5.862], "face": "(110)", "cells_in_the_ending": 1, "outer_planes_before_relaxing": "CdS, CdS at 2.1 Å", "on_the_relaxed_bare_face": "each element's outermost atom lies at a depth of 0.0 Å for S and 0.7 Å for Cd", "hse06_gap_eV": 2.11, "r2scan_rvv10_gap_without_spin_orbit_coupling_eV": 1.5, "spin_orbit_coupling_included": true, "bare_ionisation_energy_eV": 6.69, "bare_electron_affinity_eV": 4.58}, "film": {"formula": "CsPbCl3", "space_group": "Pm-3m", "lattice_lengths_A": [5.625, 5.625, 5.625], "face": "(110)", "cells_in_the_ending": 1, "outer_planes_before_relaxing": "Cl, CsPbCl at 2.0 Å (the cut goes through a plane of Cl₂, and leaves it partly filled, with Cl)", "on_the_relaxed_bare_face": "each element's outermost atom lies at a depth of 0.0 Å for Cl, 1.1 Å for Pb and 1.5 Å for Cs", "note": "The lattice lengths are the unstrained crystal's, and the bare levels the strained film's.", "hse06_gap_eV": 1.34, "r2scan_rvv10_gap_without_spin_orbit_coupling_eV": 2.31, "spin_orbit_coupling_included": true, "bare_ionisation_energy_eV": 5.32, "bare_electron_affinity_eV": 3.98}, "fit": "1 cell of CsPbCl₃(110) on 2 of CdS(110), with [001] along [001], in 48.6 Å² and 69 atoms; the film is strained by +4.2% and +4.2% in the plane and −3.9% along its normal", "values": {"valence_offset_eV": 0.61, "conduction_offset_eV": -0.16, "work_of_separation_J_per_m2": 0.42, "shortest_distance_across_A": 2.62, "interface_dipole_eV": -0.77, "alignment": "straddling (type I), with the lower conduction edge in CsPbCl₃ and the higher valence edge in CsPbCl₃"}, "standard_errors": {}, "definitions": {"valence_offset_eV": "The film's valence edge less the substrate's.", "conduction_offset_eV": "The film's conduction edge less the substrate's.", "work_of_separation_J_per_m2": "The energy to part the interface into two relaxed slabs, with the film still strained.", "shortest_distance_across_A": "The shortest distance between an atom of the substrate and one of the film.", "interface_dipole_eV": "How far joining raises the film's levels against the substrate's, from where a common vacuum level puts them."}, "search": ["the learned potential PET-MAD, with D3's dispersion, relaxed 32 placings, and has a work of separation of 0.42 J/m² for this one", "CdS ends, before relaxing and in one cell of its face, in CdS, CdS at 2.1 Å", "CsPbCl₃ ends, before relaxing and in one cell of its face, in Cl, CsPbCl at 2.0 Å (the cut goes through a plane of Cl₂, and leaves it partly filled, with Cl)"], "other_endings": [], "bonding": "shortest distance across 2.62 Å (Cl–Cd, the film's atom first); contacts within 1.17 times their covalent radii and 0.7 Å of both atoms' shortest: Cl–Cd 4.1 per nm² at 2.62–2.63 Å, Pb–S 2.1 per nm² at 2.83 Å, Cs–S 2.1 per nm² at 3.58 Å", "structure": {"cell_A": [[0.0, 5.862, 0.0], [-8.29, 0.0, 0.0], [0.0, 0.0, 53.76]], "symbols": "Cd S Cd S Cd S Cd S Cd S Cd S Cd S Cd S Cd S Cd S Cd S Cd S Cd S Cd S Cd S Cd S Cd S Cd S Cd S Cd S Cd S Cd S Cl Cs Pb Cl Cl Cl Cs Pb Cl Cl Cl Cs Pb Cl Cl Cl Cs Pb Cl Cl Cl Cs Pb Cl Cl", "substrate_atoms": 44, "positions_from_the_learned_potential_A": [[-4.14, 0.44, 7.31], [-2.06, 1.59, 6.66], [-2.07, 2.96, 8.75], [-4.14, 4.42, 8.92], [-4.14, 0.05, 10.99], [-2.07, 1.51, 10.89], [-2.07, 2.93, 13.0], [-4.15, 4.4, 13.0], [-4.15, 0.0, 15.07], [-2.07, 1.47, 15.07], [-2.07, 2.93, 17.14], [-4.15, 4.4, 17.14], [-4.15, 0.0, 19.22], [-2.07, 1.47, 19.22], [-2.07, 2.93, 21.29], [-4.15, 4.4, 21.29], [-4.17, 0.04, 23.31], [-2.07, 1.48, 23.37], [-2.08, 3.01, 25.4], [-4.18, 4.4, 25.36], [-4.21, 0.18, 27.22], [-2.08, 1.55, 27.48], [-8.28, 0.44, 7.31], [-6.21, 1.59, 6.66], [-6.21, 2.96, 8.75], [-8.28, 4.42, 8.92], [-8.29, 0.05, 10.99], [-6.21, 1.51, 10.89], [-6.22, 2.93, 13.0], [0.0, 4.4, 13.0], [0.0, 0.0, 15.07], [-6.22, 1.47, 15.07], [-6.22, 2.93, 17.14], [0.0, 4.4, 17.14], [0.0, 0.0, 19.22], [-6.22, 1.47, 19.22], [-6.22, 2.93, 21.29], [0.0, 4.4, 21.29], [-8.27, 0.04, 23.31], [-6.22, 1.51, 23.4], [-6.22, 2.89, 25.57], [-8.26, 4.39, 25.35], [-8.24, 0.18, 27.21], [-6.22, 1.55, 27.69], [-7.6, 2.89, 47.1], [-6.34, 5.82, 45.64], [-1.71, 2.91, 45.99], [-1.72, 5.79, 45.67], [-4.44, 2.88, 44.3], [-0.53, 2.86, 43.62], [-2.08, 5.81, 42.1], [-6.22, 2.88, 42.1], [-6.22, 5.81, 42.1], [-0.0, 2.88, 40.19], [-4.15, 2.88, 40.19], [-6.22, 5.81, 38.28], [-2.08, 2.88, 38.28], [-2.08, 5.81, 38.28], [-4.15, 2.88, 36.37], [-0.0, 2.88, 36.37], [-2.08, 5.81, 34.45], [-6.22, 2.88, 34.45], [-6.22, 5.81, 34.45], [-0.1, 2.7, 32.56], [-4.04, 2.64, 32.58], [-6.24, 0.4, 31.06], [-2.08, 2.7, 30.01], [-3.94, 4.52, 29.36], [-0.2, 4.49, 29.32]], "relaxed_positions_A": [[-4.14, 0.44, 7.31], [-2.06, 1.59, 6.66], [-2.07, 2.96, 8.75], [-4.14, 4.42, 8.92], [-4.14, 0.05, 10.99], [-2.07, 1.51, 10.89], [-2.07, 2.93, 13.0], [-4.15, 4.4, 13.0], [-4.15, 0.0, 15.07], [-2.07, 1.47, 15.07], [-2.07, 2.93, 17.14], [-4.15, 4.4, 17.14], [-4.15, 0.0, 19.22], [-2.07, 1.47, 19.22], [-2.07, 2.93, 21.29], [-4.15, 4.4, 21.29], [-4.16, 0.04, 23.32], [-2.07, 1.48, 23.37], [-2.07, 3.0, 25.43], [-4.18, 4.4, 25.36], [-4.19, 0.18, 27.24], [-2.08, 1.55, 27.49], [-8.28, 0.44, 7.31], [-6.21, 1.59, 6.66], [-6.21, 2.96, 8.75], [-8.28, 4.42, 8.92], [-8.29, 0.05, 10.99], [-6.21, 1.51, 10.89], [-6.22, 2.93, 13.0], [0.0, 4.4, 13.0], [0.0, 0.0, 15.07], [-6.22, 1.47, 15.07], [-6.22, 2.93, 17.14], [0.0, 4.4, 17.14], [0.0, 0.0, 19.22], [-6.22, 1.47, 19.22], [-6.22, 2.93, 21.29], [0.0, 4.4, 21.29], [-8.28, 0.04, 23.32], [-6.22, 1.51, 23.39], [-6.22, 2.89, 25.56], [-8.26, 4.39, 25.36], [-8.25, 0.18, 27.24], [-6.22, 1.55, 27.68], [-7.6, 2.88, 47.08], [-6.34, 5.81, 45.61], [-1.71, 2.89, 45.97], [-1.71, 5.77, 45.64], [-4.44, 2.87, 44.27], [-0.52, 2.85, 43.59], [-2.07, 5.79, 42.08], [-6.22, 2.86, 42.08], [-6.22, 5.79, 42.08], [-0.0, 2.86, 40.16], [-4.15, 2.86, 40.16], [-6.22, 5.79, 38.25], [-2.07, 2.86, 38.25], [-2.07, 5.79, 38.25], [-4.15, 2.86, 36.34], [-0.0, 2.86, 36.34], [-2.07, 5.79, 34.43], [-6.22, 2.86, 34.43], [-6.22, 5.79, 34.43], [-0.12, 2.69, 32.52], [-4.02, 2.64, 32.53], [-6.24, 0.39, 31.07], [-2.08, 2.68, 30.08], [-3.92, 4.53, 29.38], [-0.22, 4.5, 29.35]], "largest_force_eV_per_A": 0.069}, "notes_on_the_results": {"warnings": ["In the slab of CsPbCl₃, the elements' potentials have shifted from the bulk's by amounts that differ by 0.40 eV, and their mean places its edges.", "CsPbCl₃'s bare levels, and so the dipole, are those of its partly filled plane, and may be far from a real surface's. So may the line-up, where the crystals hardly bond.", "The joined cell has rearranged, moving an atom of Cl in CsPbCl₃ by 2.5 Å, and another search could end elsewhere.", "The crystals have begun to react or mix, and the values include that. These atoms have lost at least half of their shortest bonds to their own crystal, and are bonded to the other: 1 Cl of CsPbCl₃ (from Pb to Cd).", "The comparison with measurements had no search of the whole zone, and took every spin–orbit shift from r²SCAN, so it doesn't test how the edges of CsPbCl₃ are found here."]}, "run_times": ["structure search with the learned potential PET-MAD and D3 (69 atoms): 140 s on 16 vCPUs (Intel Xeon).", "r²SCAN+rVV10 potentials and edges of a bulk crystal in our DFT code, 2 runs (2 to 5 atoms): 5 to 13 s each on 16 vCPUs (AMD EPYC, Intel Xeon).", "HSE06 band edges of a bulk crystal in our DFT code, 2 runs (2 to 5 atoms): 7 to 9 s each on 16 vCPUs (AMD EPYC, Intel Xeon).", "r²SCAN+rVV10 relaxation of a slab in our DFT code, 3 runs (25 to 69 atoms): 39 to 142 s each on 16 vCPUs (Intel Xeon).", "r²SCAN+rVV10 single point of a slab in our DFT code, 3 runs (25 to 69 atoms): 21 to 148 s each on 16 vCPUs (AMD EPYC, Intel Xeon).", "HSE06 band edges of CdS, at listed points and over the zone, in our DFT code (2 atoms): 10 s on 16 vCPUs (AMD EPYC).", "HSE06 band edges of CsPbCl₃, at listed points and over the zone, in our DFT code (5 atoms): 10 s on 16 vCPUs (AMD EPYC).", "HSE06 band edges of CsPbCl₃ over the zone, without and with spin–orbit coupling, each started from r²SCAN, in our DFT code (5 atoms): 109 s on 16 vCPUs (Intel Xeon)."]}